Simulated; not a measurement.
{"subject": "Diffusion of B as an interstitial, or on a site beside an interstitial Si atom, at charge 0, along the Σ3 (111)[1-10] symmetric tilt boundary of Si (diamond)", "series": ["Interstitials diffusing along the Σ3 (111)[1-10] symmetric tilt boundary of Si (diamond), in which the moving element or its charge changes", "Diffusion of B as an interstitial, or on a site beside an interstitial Si atom, at charge 0, along grain boundaries of Si (diamond), in which the boundary changes"], "method": "Plane-wave PAW r²SCAN, at a cutoff of 300 eV, with no spin–orbit coupling, zero-point energy, tunnelling or entropy. The periodic cell has 180 sites and one defect, 11.5 Å from its images. Its size is fixed, as are the atoms at its second boundary, 15.7 Å away. The perfect crystal's cell has 216 sites, and meshes that are about as dense. A learned potential proposed the defect's forms and the hops between them, some of several atoms at once, within about 4.5 Å of the boundary. An optimiser of ours then relaxed on r²SCAN's forces the forms that might be lowest, and the forms and saddles of the lowest routes, aiming at 0.03 eV/Å, on 4 k-points and with a Gaussian smearing of 0.01 eV. Hops in which atoms pass from site to site in a ring round the cell were left out. Each relaxed hop was traced from end to end, in steps that move no atom by more than about 0.7 Å, so a short one may have no points but its ends and its top. No frequencies were calculated. Each energy is a single point on 4 k-points, with a search for lower electronic states, extrapolated from a smearing of 0.01 eV. In the hybrids that search is the program's lighter one. The other methods are such single points on r²SCAN's deciding structures, on 4 k-points, scaled to their own volume of Si: HSE06 (300 eV, lengths × 0.999), DD-PBE0 (300 eV, lengths × 1.0024) and PBEsol (300 eV, lengths × 0.9978). Lengths, charges and moments are r²SCAN's. DD-PBE0 is a dielectric-dependent hybrid, whose share of exact exchange, 0.085, is one over r²SCAN's electronic permittivity of the host. Levels are means over the k-points, counted from the perfect crystal's valence edge. One with little share near the defect is the host's. A route is a chain of hops that carries B on without end, at least partly along the named direction, and its migration barrier is its highest point over that defect's lowest form. A guest and its vacancy or extra atom travel together, within about half the cell's width, so routes on which they part are left out. Each migration barrier counts from the lowest state in its own cell, so where the boundary binds the mover it can have a higher one than the crystal and still carry more.", "known_errors": "In random cases with a gap, a second search, twice as hard and on another potential, changed the easiest direction's value by 0.14 eV on average (10% of the mean value), and by over 0.1 eV in 2 of 12, and the other direction's by 0.05 eV on average (3% of the mean value), and by over 0.1 eV in 1 of 10. In tests, mostly of metals' grain boundaries, a new search in a cell of about twice the area changed the easiest direction's value by 0.15 eV on average (8% of the mean value), and by over 0.1 eV in 7 of 12, and the other direction's by 0.13 eV on average (6% of the mean value), and by over 0.1 eV in 3 of 11. One ordered boundary or interface at 0 K isn't a real one, which is more disordered and has many routes.", "lab_check": "Too few measurements could be compared to pass or fail our migration barriers in semiconductors. The mean error of r²SCAN was 1.39 eV for 5 activation energies of guests in polycrystalline Si, two of them of one guest (51% of their size, with 4 of ours too low). A dopant's measured one includes the cost of forming the defect that carries it, which a migration barrier doesn't. Counted instead from the dopant on its site, as we did only afterwards, As's two values are 30 and 33% too low.", "clean_boundary": {"method": "r²SCAN", "crystal": "diamond", "sigma": 3, "disorientation_deg": 60.0, "energy_J_m2": 0.018, "excess_volume_A": 0.02, "roomiest_hole_radius_A": 2.52, "roomiest_hole_radius_in_the_bulk_A": 2.36, "repeat_in_coincidence_cells": 1, "found_by": "A search of 1,403 trials on interatomic potentials, ranked by the learned PET-MAD, varied the grains' slide, the boundary's number of atoms and its repeat, at the crystal's composition. r²SCAN relaxed the lowest candidates, and this is the lowest of those that ended soundly, or the simplest that ties with it."}, "gap_of_the_perfect_crystal_eV": {"r²SCAN": 0.77, "HSE06": 1.13, "DD-PBE0": 0.99, "PBEsol": 0.47}, "doubts": ["Some of these results are doubtful; see the notes after them."], "in_the_perfect_crystal": [{"defect": "B as an interstitial, or on a site beside an interstitial Si atom", "searched": {"PET-MAD": {"starts": 104, "forms": 9, "paths": 348}, "r²SCAN": {"forms": 4, "paths": 3, "further_tops_looked_at": 17}}, "forms": [{"form": "A", "B": {"neighbours_A": {"Si": [2.02, 2.09, 2.24, 2.25, 2.25]}, "next_atom_beyond_those_A": 3.74, "Voronoi_volume_A3": 14.6, "from_the_nearest_Si_site_A": 0.06, "Bader_charge_e": -1.57, "moment_muB": 0.0}, "Si_atom_farthest_off_a_site": {"neighbours_A": {"B": [2.02]}, "next_atom_beyond_those_A": 2.5, "Voronoi_volume_A3": 14.7, "from_the_nearest_Si_site_A": 1.96}, "B_to_that_A": 2.02, "host_atoms_well_off_their_sites": 1, "levels": {"r²SCAN": {"highest_filled": {"eV": 0.93, "share_near_the_defect": 0.15}, "lowest_empty": {"eV": 1.0, "share_near_the_defect": 0.19}}, "HSE06": {"highest_filled": {"eV": 1.29, "share_near_the_defect": 0.16}, "lowest_empty": {"eV": 1.36, "share_near_the_defect": 0.18}}}, "over_the_lowest_form_eV": {"r²SCAN": 0.0}}, {"form": "B", "B": {"neighbours_A": {"Si": [1.85, 1.94, 1.94]}, "next_atom_beyond_those_A": 3.24, "Voronoi_volume_A3": 16.5, "from_the_nearest_Si_site_A": 1.16, "Bader_charge_e": -2.13, "moment_muB": 0.32}, "levels": {"r²SCAN": {"highest_filled": {"eV": 0.52, "share_near_the_defect": 0.42}, "lowest_empty": {"eV": 0.77, "share_near_the_defect": 0.3}, "cell_moment_muB": 1.0}}, "over_the_lowest_form_eV": {"r²SCAN": 0.09}}, {"form": "C", "B": {"neighbours_A": {"Si": [2.19, 2.19, 2.19, 2.31, 2.31, 2.31]}, "next_atom_beyond_those_A": 3.33, "Voronoi_volume_A3": 14.3, "from_the_nearest_Si_site_A": 2.23, "Bader_charge_e": -0.76, "moment_muB": 0.28}, "levels": {"r²SCAN": {"highest_filled": {"eV": 0.09, "share_near_the_defect": 0.41}, "lowest_empty": {"eV": 0.71, "share_near_the_defect": 0.33}, "cell_moment_muB": 1.0}}, "over_the_lowest_form_eV": {"r²SCAN": 0.19}}], "main_hops": [{"hop": 1, "between_forms": ["B", "A"], "atoms_that_move_A": [["Si", 1.66], ["B", 1.13]], "B_at_the_top": {"neighbours_A": {"Si": [1.92, 1.97, 2.04]}, "next_atom_beyond_those_A": 2.77, "Voronoi_volume_A3": 17.5, "Bader_charge_e": -1.81, "moment_muB": 0.12}, "levels": {"r²SCAN": {"highest_filled": {"eV": 0.24, "share_near_the_defect": 0.54}, "lowest_empty": {"eV": 0.6, "share_near_the_defect": 0.49}, "cell_moment_muB": 1.0}}, "top_over_its_two_ends_eV": {"r²SCAN": [0.11, 0.2]}, "top_over_the_lowest_form_eV": {"r²SCAN": 0.2}}, {"hop": 2, "between_forms": ["B", "C"], "atoms_that_move_A": [["B", 1.37]], "B_at_the_top": {"neighbours_A": {"Si": [1.98, 2.01, 2.01]}, "next_atom_beyond_those_A": 2.58, "Voronoi_volume_A3": 14.7, "moment_muB": 0.3}, "levels": {"r²SCAN": {"highest_filled": {"eV": 0.08, "share_near_the_defect": 0.49}, "lowest_empty": {"eV": 0.77, "share_near_the_defect": 0.31}, "cell_moment_muB": 1.0}, "HSE06": {"highest_filled": {"eV": 0.22, "share_near_the_defect": 0.51}, "lowest_empty": {"eV": 1.11, "share_near_the_defect": 0.33}, "cell_moment_muB": 1.0}}, "top_over_its_two_ends_eV": {"r²SCAN": [0.18, 0.08]}, "top_over_the_lowest_form_eV": {"r²SCAN": 0.27}}], "lowest_route_in_any_direction": {"hops_in_a_repeat": 4, "repeat_A": 3.85, "highest_hop": 2, "migration_barrier_eV": {"r²SCAN": 0.27, "HSE06": 0.32, "DD-PBE0": 0.39, "PBEsol": 0.73}}}], "at_the_boundary": [{"defect": "B as an interstitial, or on a site beside an interstitial Si atom", "searched": {"PET-MAD": {"starts": 116, "forms": 34, "paths": 473}, "r²SCAN": {"forms": 5, "paths": 2, "further_tops_looked_at": 38}}, "forms": [{"form": "A", "B": {"height_A": 1.21, "neighbours_A": {"Si": [2.06, 2.07, 2.21, 2.23, 2.26]}, "next_atom_beyond_those_A": 3.74, "Voronoi_volume_A3": 14.6, "from_the_nearest_Si_site_A": 0.05, "Bader_charge_e": -1.49, "moment_muB": 0.02}, "Si_atom_farthest_off_a_site": {"height_A": 0.43, "neighbours_A": {"B": [2.06], "Si": [2.45, 2.52, 2.54, 2.56, 2.56]}, "next_atom_beyond_those_A": 2.88, "Voronoi_volume_A3": 15.1, "from_the_nearest_Si_site_A": 2.02}, "B_to_that_A": 2.06, "host_atoms_well_off_their_sites": 1, "levels": {"r²SCAN": {"highest_filled": {"eV": 0.96, "share_near_the_defect": 0.35}, "lowest_empty": {"eV": 0.99, "share_near_the_defect": 0.31}, "cell_moment_muB": 0.5}, "HSE06": {"highest_filled": {"eV": 1.3, "share_near_the_defect": 0.35}, "lowest_empty": {"eV": 1.36, "share_near_the_defect": 0.3}, "cell_moment_muB": 0.5}}, "over_the_lowest_form_eV": {"r²SCAN": 0.0}}, {"form": "B", "B": {"height_A": 1.34, "neighbours_A": {"Si": [2.18, 2.2, 2.2, 2.31, 2.31, 2.34]}, "next_atom_beyond_those_A": 3.39, "Voronoi_volume_A3": 14.8, "from_the_nearest_Si_site_A": 2.21, "Bader_charge_e": -0.77, "moment_muB": 0.29}, "levels": {"r²SCAN": {"highest_filled": {"eV": 0.21, "share_near_the_defect": 0.46}, "lowest_empty": {"eV": 0.86, "share_near_the_defect": 0.37}, "cell_moment_muB": 1.0}}, "over_the_lowest_form_eV": {"r²SCAN": 0.37}}, {"form": "C", "B": {"height_A": 1.33, "neighbours_A": {"Si": [1.87, 1.95, 1.95]}, "next_atom_beyond_those_A": 3.16, "Voronoi_volume_A3": 16.5, "from_the_nearest_Si_site_A": 1.18, "Bader_charge_e": -2.03, "moment_muB": 0.2}, "levels": {"r²SCAN": {"highest_filled": {"eV": 0.89, "share_near_the_defect": 0.34}, "lowest_empty": {"eV": 0.94, "share_near_the_defect": 0.16}, "cell_moment_muB": 1.0}}, "over_the_lowest_form_eV": {"r²SCAN": 0.38}}], "main_hops": [{"hop": 1, "between_forms": ["C", "one that isn't listed"], "atoms_that_move_A": [["Si", 1.7], ["B", 1.13]], "B_at_the_top": {"height_A": 1.69, "neighbours_A": {"Si": [1.92, 1.97, 2.05]}, "next_atom_beyond_those_A": 2.79, "Voronoi_volume_A3": 17.2, "moment_muB": 0.0}, "levels": {"r²SCAN": {"highest_filled": {"eV": 0.51, "share_near_the_defect": 0.59}, "lowest_empty": {"eV": 1.0, "share_near_the_defect": 0.13}}, "HSE06": {"highest_filled": {"eV": 0.76, "share_near_the_defect": 0.61}, "lowest_empty": {"eV": 1.36, "share_near_the_defect": 0.12}}}, "top_over_the_lowest_form_eV": {"r²SCAN": 0.46}}, {"hop": 2, "between_forms": ["C", "B"], "atoms_that_move_A": [["B", 1.25]], "B_at_the_top": {"height_A": 1.44, "neighbours_A": {"Si": [1.95, 2.0, 2.0]}, "next_atom_beyond_those_A": 2.64, "Voronoi_volume_A3": 15.2, "moment_muB": 0.32}, "levels": {"r²SCAN": {"highest_filled": {"eV": 0.22, "share_near_the_defect": 0.55}, "lowest_empty": {"eV": 0.89, "share_near_the_defect": 0.34}, "cell_moment_muB": 1.0}, "HSE06": {"highest_filled": {"eV": 0.34, "share_near_the_defect": 0.57}, "lowest_empty": {"eV": 1.23, "share_near_the_defect": 0.36}, "cell_moment_muB": 1.0}}, "top_over_its_two_ends_eV": {"r²SCAN": [0.09, 0.11]}, "top_over_the_lowest_form_eV": {"r²SCAN": 0.48}}], "lowest_route_along_[1-10]": {"hops_in_a_repeat": 4, "repeat_A": {"[1-10]": 1.92, "[11-2]": 3.34}, "highest_hop": 2, "migration_barrier_eV": {"r²SCAN": 0.48, "HSE06": 0.59, "DD-PBE0": 0.64, "PBEsol": 0.94}}, "lowest_route_along_[11-2]": {"hops_in_a_repeat": 4, "repeat_A": {"[1-10]": 1.92, "[11-2]": 3.34}, "highest_hop": 2, "migration_barrier_eV": {"r²SCAN": 0.48, "HSE06": 0.59, "DD-PBE0": 0.64, "PBEsol": 0.94}}}], "result": {"in the perfect crystal": {"migration_barrier_eV": {"r²SCAN": 0.27, "HSE06": 0.32, "DD-PBE0": 0.39, "PBEsol": 0.73}}, "along [1-10]": {"migration_barrier_eV": {"r²SCAN": 0.48, "HSE06": 0.59, "DD-PBE0": 0.64, "PBEsol": 0.94}}, "along [11-2]": {"migration_barrier_eV": {"r²SCAN": 0.48, "HSE06": 0.59, "DD-PBE0": 0.64, "PBEsol": 0.94}}, "segregation_energy_eV_negative_if_bound": {"r²SCAN": -0.25, "HSE06": -0.33, "DD-PBE0": -0.29, "PBEsol": -0.24}, "easiest_top_over_the_lowest_state_in_the_perfect_crystal_eV": {"r²SCAN": 0.22, "HSE06": 0.26, "DD-PBE0": 0.35, "PBEsol": 0.71}, "easiest_direction_less_the_perfect_crystal_eV": {"r²SCAN": 0.21, "HSE06": 0.28, "DD-PBE0": 0.25, "PBEsol": 0.22}, "agreement": "The methods agree on the sign. In r²SCAN, HSE06, DD-PBE0 and PBEsol the migration barrier is higher along the boundary. They span 0.07 eV, or 25% of the largest.", "with_the_segregation_energy_counted": {"about": "That difference plus the segregation energy is the change in the activation energy of the flux that this defect carries, while it's dilute and in equilibrium with the perfect crystal. A strongly bound one soon fills its sites, and then gains less. Another defect may carry more.", "easiest_direction_less_the_perfect_crystal_eV": {"r²SCAN": -0.05, "HSE06": -0.05, "DD-PBE0": -0.04, "PBEsol": -0.02}, "agreement": "In r²SCAN, HSE06, DD-PBE0 and PBEsol the difference is within 0.05 eV of zero."}, "log10_rates": {"about": "The common logarithm of (kT/h) exp(−E/kT), per second, with that migration barrier as E. The prefactor is assumed, and entropies and correlation are left out, so it may be off by a few powers of ten. It's for a defect that is already there.", "at_400_C": {"easiest direction": {"r²SCAN": 9.6, "HSE06": 8.7, "DD-PBE0": 8.4, "PBEsol": 6.1, "spread": 3.5}, "perfect crystal": {"r²SCAN": 11.1, "HSE06": 10.8, "DD-PBE0": 10.2, "PBEsol": 7.7, "spread": 3.4}}, "at_1000_C": {"easiest direction": {"r²SCAN": 11.5, "HSE06": 11.1, "DD-PBE0": 10.9, "PBEsol": 9.7, "spread": 1.8}, "perfect crystal": {"r²SCAN": 12.4, "HSE06": 12.2, "DD-PBE0": 11.9, "PBEsol": 10.5, "spread": 1.9}}}}, "structures": {"of": "B as an interstitial, or on a site beside an interstitial Si atom, at the boundary, relaxed in r²SCAN", "cell_A": [[11.549, 0.0, 0.0], [5.7745, 10.0017, 0.0], [0.0, 0.0, 31.4711]], "boundary_at_z_A": 15.74, "symbols": "Si Si Si Si Si Si Si Si Si Si Si Si Si Si Si Si Si Si Si Si Si Si Si Si Si Si Si Si Si Si Si Si Si Si Si Si Si Si Si Si Si Si Si Si Si Si Si Si Si Si Si Si Si Si Si Si Si Si Si Si Si Si Si Si Si Si Si Si Si Si Si Si Si Si Si Si Si Si Si Si Si Si Si Si Si Si Si Si Si Si Si Si Si Si Si Si Si Si Si Si Si Si Si Si Si Si Si Si Si Si Si Si Si Si Si Si Si Si Si Si Si Si Si Si Si Si Si Si Si Si Si Si Si Si Si Si Si Si Si Si Si Si Si Si Si Si Si Si Si Si Si Si Si Si Si Si Si Si Si Si Si Si Si Si Si Si Si Si Si Si Si Si Si Si Si Si Si Si Si Si B", "lowest_form_A": [[3.85, 1.11, 1.19], [1.92, 0.0, 1.98], [1.92, 0.0, 29.49], [3.85, 1.11, 30.28], [5.77, 4.44, 1.19], [3.85, 3.33, 1.98], [3.85, 3.33, 29.49], [5.77, 4.44, 30.28], [7.7, 7.78, 1.19], [5.77, 6.67, 1.98], [5.77, 6.67, 29.49], [7.7, 7.78, 30.28], [7.7, 1.11, 1.19], [5.77, 0.0, 1.98], [5.77, 0.0, 29.49], [7.7, 1.11, 30.28], [9.62, 4.44, 1.19], [7.7, 3.33, 1.98], [7.7, 3.33, 29.49], [9.62, 4.44, 30.28], [11.55, 7.78, 1.19], [9.62, 6.67, 1.98], [9.62, 6.67, 29.49], [11.55, 7.78, 30.28], [11.55, 1.11, 1.19], [9.62, 0.0, 1.98], [9.62, 0.0, 29.49], [11.55, 1.11, 30.28], [13.47, 4.44, 1.19], [11.55, 3.33, 1.98], [11.55, 3.33, 29.49], [13.47, 4.44, 30.28], [15.4, 7.78, 1.19], [13.47, 6.67, 1.98], [13.47, 6.67, 29.49], [15.4, 7.78, 30.28], [1.92, 0.0, 4.33], [1.92, 2.23, 5.12], [1.92, 2.23, 7.48], [3.85, 1.12, 8.26], [3.84, 1.12, 10.62], [1.92, 0.04, 11.46], [1.92, 0.23, 13.83], [1.94, 4.09, 15.3], [1.92, 2.14, 16.78], [1.92, -0.06, 17.69], [1.93, -0.0, 20.05], [3.85, 1.1, 20.84], [3.85, 1.1, 23.2], [1.93, 2.21, 23.99], [1.93, 2.22, 26.35], [1.93, -0.0, 27.14], [3.85, 3.34, 4.33], [3.85, 5.56, 5.12], [3.85, 5.56, 7.48], [5.76, 4.45, 8.29], [5.76, 4.45, 10.65], [3.82, 3.33, 11.42], [3.75, 3.21, 13.78], [3.88, 5.56, 14.52], [3.86, 5.53, 16.9], [3.83, 3.29, 17.67], [3.84, 3.32, 20.04], [5.77, 4.43, 20.83], [5.77, 4.43, 23.19], [3.85, 5.55, 23.99], [3.85, 5.55, 26.35], [3.85, 3.33, 27.14], [5.78, 6.67, 4.34], [5.77, 8.89, 5.12], [5.77, 8.9, 7.48], [7.7, 7.8, 8.28], [7.7, 7.82, 10.64], [5.78, 6.68, 11.39], [5.82, 6.72, 13.74], [5.81, 8.95, 14.54], [5.76, 8.87, 16.91], [5.78, 6.65, 17.71], [5.78, 6.66, 20.06], [7.7, 7.77, 20.84], [7.7, 7.77, 23.2], [5.78, 8.88, 23.99], [5.78, 8.88, 26.35], [5.78, 6.66, 27.14], [5.77, 0.0, 4.33], [5.77, 2.23, 5.12], [5.77, 2.23, 7.48], [7.7, 1.12, 8.26], [7.7, 1.12, 10.62], [5.77, 0.01, 11.41], [5.77, -0.0, 13.76], [5.77, 2.21, 14.56], [5.78, 2.2, 16.93], [5.78, -0.02, 17.71], [5.78, -0.01, 20.07], [7.7, 1.1, 20.85], [7.7, 1.1, 23.21], [5.78, 2.22, 23.99], [5.78, 2.22, 26.35], [5.78, -0.0, 27.14], [7.7, 3.34, 4.34], [7.7, 5.56, 5.14], [7.7, 5.57, 7.51], [9.63, 4.45, 8.29], [9.63, 4.45, 10.65], [7.7, 3.34, 11.41], [7.7, 3.34, 13.76], [7.7, 5.56, 14.54], [7.7, 5.55, 16.92], [7.7, 3.32, 17.7], [7.7, 3.32, 20.06], [9.63, 4.43, 20.83], [9.63, 4.43, 23.19], [7.7, 5.55, 23.98], [7.7, 5.55, 26.34], [7.7, 3.33, 27.14], [9.62, 6.67, 4.34], [9.62, 8.9, 5.12], [9.62, 8.9, 7.48], [11.55, 7.79, 8.26], [11.54, 7.79, 10.62], [9.62, 6.68, 11.4], [9.58, 6.72, 13.74], [9.59, 8.95, 14.54], [9.64, 8.87, 16.91], [9.62, 6.65, 17.7], [9.63, 6.66, 20.06], [11.55, 7.76, 20.84], [11.55, 7.77, 23.2], [9.63, 8.88, 23.99], [9.62, 8.89, 26.35], [9.62, 6.66, 27.14], [9.62, 0.0, 4.34], [9.62, 2.23, 5.12], [9.62, 2.23, 7.48], [11.55, 1.12, 8.26], [11.55, 1.12, 10.62], [9.62, 0.01, 11.4], [9.62, -0.01, 13.76], [9.64, 2.2, 14.56], [9.62, 2.2, 16.92], [9.62, -0.02, 17.71], [9.62, -0.01, 20.07], [11.55, 1.1, 20.84], [11.55, 1.1, 23.2], [9.63, 2.22, 23.99], [9.62, 2.22, 26.35], [9.62, -0.0, 27.14], [11.55, 3.34, 4.33], [11.55, 5.56, 5.12], [11.54, 5.56, 7.48], [13.47, 4.45, 8.26], [13.47, 4.46, 10.62], [11.57, 3.33, 11.42], [11.65, 3.2, 13.78], [11.52, 5.54, 14.52], [11.55, 5.53, 16.9], [11.57, 3.29, 17.67], [11.56, 3.31, 20.04], [13.48, 4.43, 20.84], [13.48, 4.43, 23.2], [11.55, 5.55, 23.99], [11.55, 5.55, 26.35], [11.55, 3.33, 27.14], [13.47, 6.67, 4.34], [13.47, 8.9, 5.12], [13.47, 8.9, 7.48], [15.4, 7.79, 8.26], [15.4, 7.79, 10.62], [13.47, 6.68, 11.4], [13.47, 6.68, 13.75], [13.47, 8.9, 14.55], [13.47, 8.88, 16.92], [13.48, 6.65, 17.7], [13.48, 6.65, 20.05], [15.4, 7.77, 20.85], [15.4, 7.77, 23.2], [13.48, 8.88, 23.99], [13.48, 8.89, 26.35], [13.48, 6.66, 27.14], [1.92, 2.18, 14.52]], "top_of_the_easiest_route_A": [[3.85, 1.11, 1.19], [1.92, 0.0, 1.98], [1.92, 0.0, 29.49], [3.85, 1.11, 30.28], [5.77, 4.44, 1.19], [3.85, 3.33, 1.98], [3.85, 3.33, 29.49], [5.77, 4.44, 30.28], [7.7, 7.78, 1.19], [5.77, 6.67, 1.98], [5.77, 6.67, 29.49], [7.7, 7.78, 30.28], [7.7, 1.11, 1.19], [5.77, 0.0, 1.98], [5.77, 0.0, 29.49], [7.7, 1.11, 30.28], [9.62, 4.44, 1.19], [7.7, 3.33, 1.98], [7.7, 3.33, 29.49], [9.62, 4.44, 30.28], [11.55, 7.78, 1.19], [9.62, 6.67, 1.98], [9.62, 6.67, 29.49], [11.55, 7.78, 30.28], [11.55, 1.11, 1.19], [9.62, 0.0, 1.98], [9.62, 0.0, 29.49], [11.55, 1.11, 30.28], [13.47, 4.44, 1.19], [11.55, 3.33, 1.98], [11.55, 3.33, 29.49], [13.47, 4.44, 30.28], [15.4, 7.78, 1.19], [13.47, 6.67, 1.98], [13.47, 6.67, 29.49], [15.4, 7.78, 30.28], [1.93, -0.0, 4.33], [1.93, 2.22, 5.12], [1.93, 2.22, 7.47], [3.85, 1.11, 8.26], [3.85, 1.11, 10.62], [1.92, -0.01, 11.4], [1.88, -0.04, 13.76], [1.92, 2.22, 14.54], [1.91, 2.23, 16.93], [1.94, 0.02, 17.76], [1.93, 0.01, 20.1], [3.85, 1.11, 20.89], [3.85, 1.11, 23.24], [1.92, 2.23, 24.0], [1.92, 2.22, 26.36], [1.92, 0.0, 27.14], [3.85, 3.33, 4.33], [3.85, 5.55, 5.11], [3.85, 5.55, 7.47], [5.78, 4.42, 8.21], [5.79, 4.39, 10.55], [3.86, 3.34, 11.4], [3.86, 3.4, 13.76], [3.74, 5.64, 14.69], [3.82, 5.54, 17.02], [3.84, 3.31, 17.76], [3.84, 3.33, 20.1], [5.76, 4.45, 20.87], [5.77, 4.45, 23.22], [3.84, 5.56, 24.0], [3.84, 5.56, 26.36], [3.84, 3.34, 27.14], [5.78, 6.67, 4.33], [5.78, 8.89, 5.11], [5.78, 8.89, 7.47], [7.72, 7.79, 8.21], [7.76, 7.79, 10.55], [5.84, 6.63, 11.21], [5.89, 6.6, 13.52], [5.66, 8.95, 14.7], [5.78, 8.93, 17.03], [5.75, 6.68, 17.74], [5.77, 6.67, 20.09], [7.69, 7.79, 20.87], [7.69, 7.78, 23.22], [5.77, 8.9, 24.0], [5.77, 8.89, 26.36], [5.77, 6.67, 27.14], [5.78, -0.0, 4.32], [5.78, 2.21, 5.1], [5.78, 2.2, 7.45], [7.7, 1.1, 8.26], [7.71, 1.09, 10.62], [5.77, 0.0, 11.42], [5.73, 0.02, 13.77], [5.75, 2.25, 14.56], [5.76, 2.23, 16.93], [5.77, 0.0, 17.71], [5.76, 0.01, 20.07], [7.68, 1.12, 20.86], [7.69, 1.12, 23.22], [5.77, 2.23, 24.01], [5.77, 2.23, 26.36], [5.77, 0.0, 27.14], [7.7, 3.33, 4.33], [7.7, 5.55, 5.11], [7.71, 5.55, 7.46], [9.63, 4.44, 8.26], [9.63, 4.44, 10.62], [7.71, 3.32, 11.4], [7.68, 3.34, 13.75], [7.7, 5.56, 14.56], [7.67, 5.57, 16.93], [7.68, 3.34, 17.72], [7.69, 3.34, 20.07], [9.61, 4.45, 20.86], [9.62, 4.45, 23.22], [7.69, 5.56, 24.0], [7.7, 5.56, 26.36], [7.7, 3.34, 27.14], [9.63, 6.67, 4.33], [9.63, 8.89, 5.1], [9.64, 8.9, 7.45], [11.56, 7.78, 8.26], [11.57, 7.78, 10.62], [9.64, 6.66, 11.4], [9.6, 6.68, 13.75], [9.59, 8.9, 14.56], [9.61, 8.9, 16.93], [9.6, 6.68, 17.72], [9.61, 6.67, 20.07], [11.53, 7.79, 20.86], [11.54, 7.78, 23.22], [9.62, 8.89, 24.01], [9.62, 8.89, 26.36], [9.62, 6.67, 27.14], [9.63, -0.0, 4.33], [9.63, 2.22, 5.12], [9.63, 2.22, 7.48], [11.55, 1.11, 8.26], [11.55, 1.11, 10.62], [9.64, -0.01, 11.41], [9.57, 0.02, 13.77], [9.6, 2.25, 14.55], [9.61, 2.24, 16.92], [9.6, 0.02, 17.73], [9.61, 0.01, 20.08], [11.54, 1.12, 20.86], [11.54, 1.12, 23.22], [9.62, 2.23, 24.0], [9.62, 2.23, 26.36], [9.62, 0.0, 27.14], [11.55, 3.33, 4.33], [11.55, 5.56, 5.12], [11.55, 5.56, 7.47], [13.48, 4.44, 8.26], [13.48, 4.44, 10.62], [11.56, 3.33, 11.41], [11.54, 3.33, 13.76], [11.5, 5.55, 14.55], [11.52, 5.56, 16.92], [11.53, 3.34, 17.71], [11.54, 3.34, 20.07], [13.46, 4.45, 20.86], [13.46, 4.45, 23.22], [11.54, 5.56, 24.0], [11.54, 5.56, 26.36], [11.54, 3.34, 27.14], [13.48, 6.66, 4.33], [13.48, 8.89, 5.11], [13.48, 8.89, 7.47], [15.4, 7.78, 8.26], [15.41, 7.77, 10.62], [13.49, 6.66, 11.41], [13.41, 6.7, 13.76], [13.43, 8.91, 14.55], [13.47, 8.89, 16.92], [13.44, 6.68, 17.73], [13.45, 6.68, 20.08], [15.38, 7.79, 20.86], [15.39, 7.78, 23.22], [13.46, 8.9, 24.0], [13.47, 8.89, 26.36], [13.47, 6.67, 27.14], [15.9, 7.5, 14.3]]}, "notes_on_the_results": {"doubts": ["For B as an interstitial, or on a site beside an interstitial Si atom, at the boundary: in r²SCAN, HSE06, DD-PBE0 and PBEsol, its lowest form has a filled level above the crystal's conduction edge, so the defect's own charge there may not be the cell's.", "For B as an interstitial, or on a site beside an interstitial Si atom, at the boundary: in DD-PBE0, the program doubts its electronic state at its lowest form.", "For B as an interstitial, or on a site beside an interstitial Si atom, in the perfect crystal: in r²SCAN, HSE06, DD-PBE0 and PBEsol, its lowest form has a filled level above the crystal's conduction edge, so the defect's own charge there may not be the cell's.", "For B as an interstitial, or on a site beside an interstitial Si atom, in the perfect crystal: in DD-PBE0, the program doubts its electronic state at its lowest form."]}, "run_times": ["search for forms and paths on the learned potential PET-MAD (181 atoms): 5,654 s on 16 vCPUs (Intel Xeon).", "r²SCAN relaxations of forms, paths and saddles in the DFT code, 8 runs (181 atoms): 20 to 116 s each on one H100.", "search for forms and paths on the learned potential PET-MAD, 15 runs (181 to 217 atoms): 3 to 11,876 s each on 8 vCPUs (AMD EPYC, Intel Xeon).", "force constants on the learned potential PET-MAD, from which DFT's optimiser starts (181 atoms): 82 s on 8 vCPUs (Intel Xeon).", "r²SCAN single point, with a search for lower electronic states, in the DFT code, 11 runs (180 to 217 atoms): 214 to 1,197 s each on 8 vCPUs (AMD EPYC, AMD EPYC 9755, Intel Xeon).", "HSE06 stresses of the perfect crystal, for its lattice, in the DFT code (2 atoms): 7 s on 16 vCPUs (AMD EPYC).", "HSE06 single point, with a search for lower electronic states, in the DFT code, 5 runs (180 to 216 atoms): 25 to 28 s each on one H100.", "r²SCAN electronic permittivity of the perfect crystal (2 atoms): 3 s on 16 vCPUs (AMD EPYC).", "DD-PBE0 stresses of the perfect crystal, for its lattice, in the DFT code (2 atoms): 12 s on 16 vCPUs (AMD EPYC).", "DD-PBE0 single point, with a search for lower electronic states, in the DFT code, 4 runs (180 to 181 atoms): 22 to 33 s each on one H100.", "PBEsol stresses of the perfect crystal, for its lattice, in the DFT code (2 atoms): 3 s on 16 vCPUs (AMD EPYC).", "PBEsol single point, with a search for lower electronic states, in the DFT code, 6 runs (180 to 217 atoms): 182 to 713 s each on 8 vCPUs (AMD EPYC, AMD EPYC 9755, Intel Xeon).", "r²SCAN band edges of the perfect crystal (2 atoms): 3 s on 16 vCPUs (AMD EPYC).", "HSE06 band edges of the perfect crystal (2 atoms): 5 s on 16 vCPUs (AMD EPYC).", "DD-PBE0 band edges of the perfect crystal (2 atoms): 5 s on 16 vCPUs (AMD EPYC).", "PBEsol band edges of the perfect crystal (2 atoms): 3 s on 16 vCPUs (AMD EPYC).", "r²SCAN relaxations of forms, paths and saddles in the DFT code, 13 runs (217 atoms): 221 to 12,190 s each on 8 vCPUs (AMD EPYC, Intel Xeon).", "r²SCAN single point, with a search for lower electronic states, in the DFT code, in which at least one calculation stopped for want of memory (217 atoms): 717 s on 8 vCPUs (Intel Xeon).", "r²SCAN single point, with a search for lower electronic states, in the DFT code (217 atoms): 20 s on one H200.", "HSE06 single point, with a search for lower electronic states, in the DFT code, 2 runs (217 atoms): 22 to 25 s each on one H200.", "DD-PBE0 single point, with a search for lower electronic states, in the DFT code, 3 runs (216 to 217 atoms): 27 to 37 s each on one H200.", "PBEsol single point, with a search for lower electronic states, in the DFT code, in which at least one calculation stopped for want of memory (217 atoms): 297 s on 8 vCPUs (AMD EPYC).", "PBEsol single point, with a search for lower electronic states, in the DFT code (217 atoms): 17 s on one H200."]}